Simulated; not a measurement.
{"reaction": "ZrF4 + SiF2 → Zr(SiF3)F3", "what": "Insertion in the gas: SiF2 inserts into the Zr–F bond.", "about": "One reaction of two uncharged molecules in the gas. The first is a precursor for atomic layer or chemical vapour deposition, a fragment of one or the product of its earlier exchanges, and the other a co-reactant, etchant, by-product or radical that it may meet. Such reactions run where doses overlap, and are only analogues of those on a surface. The reaction was listed by rule, so the same pair may react faster in another way, and its molecules may never have been made. Each is taken as a monomer, though some, such as BH3 and many of Al's, dimerise. Formulas show which atoms are joined, and no multiple bonds.", "method": {"program": "PySCF 2.15.1, in Gaussian basis sets with density fitting. Elements beyond Kr have scalar-relativistic core potentials, and lighter ones no relativity.", "search": "The learned potential OrbMol-v2 searched each molecule's shapes, conformers and spins. It sought the path from random guesses with the bonds half made, and by drawing the free molecules together, and followed each saddle down on both sides. Isomers of one complex are taken to interconvert freely.", "structures": "The lowest few forms of each molecule and the lowest path's saddles were relaxed in ωB97X-D3(BJ), in def2-TZVP with def2-SVP on C and H. So were that path's intermediates, and the reactants' complex and the deepest one where the potential binds them by over 34 kJ/mol, in one whole spin. That functional also gave the harmonic vibrations (by finite differences), the dipoles, the Mayer bond orders and the Hirshfeld charges, whose free atoms are spherical, spin-restricted Hartree–Fock ones.", "energies": "Single points on those structures in def2-TZVPD, with no counterpoise correction. ωB97M-V is the main method, and each molecule has the spin that is lowest in it. Open shells are unrestricted, and so is a singlet saddle, pair's complex or molecule with a partly filled d shell, where ωB97X-D3(BJ) finds that lower. Those states were tested for stability only in that functional, from which the others start. The d⁰ molecules of Cr, Ru and Os were tested too, unless a doubt says otherwise, but are taken as open shells only where all four functionals prefer that by 8 kJ/mol or more, since exact exchange favours it. Other singlet molecules are restricted and untested. r²SCAN has no exact exchange, and usually puts barriers too low. Spin–orbit coupling is left out, but for the levels of free O, OH and halogen atoms, which are from separate first-order PBE0 runs in our DFT code.", "CCSD(T)": "On restricted Hartree–Fock orbitals with a frozen core, in def2-TZVPP, plus MP2's change on going to def2-QZVPP. It isn't extrapolated to a complete basis. Transition metals' outer s and p shells, and the d shells of Ga to Br and In to I, are correlated in these valence bases with no counterpoise correction, which overbinds their saddles and complexes (by up to 26 kJ/mol, or 39%, in a few tests in MP2).", "thermal_terms": "Ideal gases at 1 bar, of rigid rotors with unscaled harmonic vibrations, each in one conformer. The entropy of modes under about 100 cm⁻¹ is damped by Grimme's formula. All the methods share these terms."}, "known_errors": ["Against measurements on small molecules, ωB97M-V missed three of our five marks. Its reaction enthalpies are off by 7 kJ/mol on average (8%) in 27 cases with no transition metal, which passed, and by 20 (24%) in 14 with one, which missed. Its 16 rates of abstraction are off threefold on average, which passed. Its 12 other rates are off twentyfold, and their changes between like cases by 106%, which missed. The worst are its only two of transition metals: Ti(NMe2)4 with NH3 is ten million times too slow, for no known reason, and Fe(CO)4 with H2, which changes spin, 20,000 times too fast. Its 20 activation energies are off by 7 kJ/mol (42%), which missed. In that order CCSD(T), which lacks that Ti case, is off by 6%, 16%, elevenfold, eightfold and 21%. Four more cases have no calculated rate. Nearly all the rates are of silanes and germanes, and none is of Mo, W, Ru, Rh or Ir, nor of an exchange between centres, a silylation, an addition to an oxo or a transfer of O.", "In 47 random cases with a rate, most of them small, a separate search from other random starts gave one over ten times higher in 1 (2%), by 300,000 times, and over ten times lower in 2.", "DFT refines only the potential's lowest saddle for a stage, unless that fails. "], "molecules": {"ZrF4": {"spin": "singlet", "reacting_bonds": ["Zr–F 1.90 Å, order 0.92"], "charges_e": ["Zr +1.06"], "dipole_D": 0.01, "symmetry_number": 12}, "SiF2": {"spin": "singlet", "dipole_D": 1.09, "symmetry_number": 2}, "Zr(SiF3)F3": {"spin": "singlet", "reacting_bonds": ["Zr–Si 2.75 Å, order 0.92", "Si–F 1.60 Å, order 1.14"], "charges_e": ["Zr +0.93", "Si +0.40"], "dipole_D": 2.61, "symmetry_number": 3}}, "the_parted_bond_in_the_product": "Zr–F 3.67 Å, order 0.02", "reaction_enthalpy_at_298_K_kJ_mol": {"ωB97M-V": -40.3, "PW6B95-D3(BJ)": -52.4, "PBE0-D3(BJ)": -63.8, "r²SCAN-D4": -65.6, "CCSD(T)": -53.5, "range": "25.3 kJ/mol, 46% of their mean size", "signs": "agree"}, "of_which_zero_point_kJ_mol": 7.7, "reaction_entropy_at_298_K_J_mol_K": -151.2, "ωB97M-V_reaction_free_energy_at_1_bar_kJ_mol": {"100 °C": 17.1, "200 °C": 33.7, "300 °C": 50.2, "400 °C": 66.8}, "paths": [{"whole_spin": "singlet", "tries": 192, "path": "The lowest that one search found, which DFT didn't confirm whole, so it has no rate. A lower one may exist.", "another_search": "Those tries were in two searches, of which the other gave a path that DFT didn't confirm whole.", "stages": [{"no_barrier": "On the potential the free reactants can fall together into an intermediate with both the old and the new bonds with no barrier. ωB97X-D3(BJ) single points at 19 places on that approach, from +0 to -101 kJ/mol over those molecules in their lowest spins, show none over 4 kJ/mol, though one between two of them wouldn't show, and that functional and basis tend to bind more than ωB97M-V does."}, {"no_saddle_in_DFT": "The potential has one between an intermediate with both the old and the new bonds and the product. DFT converged one from it, but its descents didn't reach those minima.", "electronic_energy_of_the_potentials_saddle_over_the_free_reactants_kJ_mol": {"ωB97M-V": -68.1, "PW6B95-D3(BJ)": -66.0, "PBE0-D3(BJ)": -59.7, "r²SCAN-D4": -69.0, "range": "9.3 kJ/mol, 14% of their mean size", "signs": "agree"}}], "lowest_complexes_found": [{"what": "an intermediate with both the old and the new bonds", "enthalpy_over_the_free_reactants_at_298_K_kJ_mol": {"ωB97M-V": -82.8, "PW6B95-D3(BJ)": -82.0, "PBE0-D3(BJ)": -69.7, "r²SCAN-D4": -82.1, "range": "13.1 kJ/mol, 17% of their mean size", "signs": "agree"}, "entropy_at_298_K_J_mol_K": -169.8, "parting": ["Zr–F 2.27 Å, order 0.27"], "forming": ["Zr–Si 2.92 Å, order 0.08", "Si–F 1.75 Å, order 0.75"], "other_bonds_between_the_two": ["Zr–F 2.27 Å, order 0.27", "Zr–F 2.27 Å, order 0.27"], "charge_on_the_first_reactants_atoms_e": -0.03}]}], "run_times": ["search over shapes, conformers and spins, with the learned potential OrbMol-v2, 3 runs (3 to 8 atoms): 10 to 18 s each on 4 vCPUs (AMD EPYC, Intel Xeon).", "ωB97X-D3(BJ) relaxations and vibrations, and single points in four functionals, in PySCF, 3 runs (5 to 8 atoms): 78 to 385 s each on 8 vCPUs (AMD EPYC).", "ωB97X-D3(BJ) relaxations and vibrations, and single points in four functionals, in PySCF (3 atoms): 40 s on 4 vCPUs (AMD EPYC).", "search for a reaction's path, with the learned potential OrbMol-v2, 2 runs (8 atoms): 116 to 247 s each on 16 vCPUs (AMD EPYC).", "ωB97X-D3(BJ) single points along a path, in PySCF, 2 runs (8 atoms): 182 to 205 s each on 8 vCPUs (AMD EPYC, Intel Xeon).", "ωB97X-D3(BJ) saddle search and vibrations, and single points in four functionals, in PySCF, 2 runs (8 atoms): 2,632 to 3,793 s each on 8 vCPUs (AMD EPYC).", "ωB97X-D3(BJ) relaxation of a complex, its vibrations, and single points in four functionals, in PySCF, 2 runs (8 atoms): 390 to 452 s each on 8 vCPUs (AMD EPYC).", "CCSD(T) in a triple-zeta basis, and MP2 in that and a quadruple-zeta one, in PySCF (5 atoms): 151 s on 8 vCPUs (AMD EPYC).", "CCSD(T) in a triple-zeta basis, and MP2 in that and a quadruple-zeta one, in PySCF (3 atoms): 43 s on 4 vCPUs (AMD EPYC).", "CCSD(T) in a triple-zeta basis, and MP2 in that and a quadruple-zeta one, in PySCF (8 atoms): 1,555 s on 16 vCPUs (AMD EPYC)."]}